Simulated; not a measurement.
{"property": "local vibrational modes of a defect", "host": "monoclinic HfO₂", "formula": "HfO2", "defect": "C on a site of O paired with Mg on a site of Hf", "symbol": "C_O–Mg_Hf", "charge": "0", "space_group_of_the_host": "P2_1/c", "series": ["Local modes of C on a site of O paired with another defect, in monoclinic HfO₂", "Local modes of C_O–Mg_Hf in monoclinic HfO₂, by charge", "Local modes of C_O–Mg_Hf(0) across hosts"], "method": "Every value is calculated by DFT, and not measured, in the plane-wave PAW program VASP 6.6.1, and is in the meta-GGA r²SCAN unless it's under another method's name. The cell has 96 sites, on the lattice of r²SCAN in our DFT code, with one mean-value k-point, a cutoff of 500 eV and the PAW files C_GW_new, Hf_sv_GW, Mg and O_GW_new. Each run began with a rough one in PBEsol. The form and spin that it starts from were the lowest at this charge in HSE06, in a search of many sites, shapes and spins in our DFT code, on an earlier build, in which this charge is stable for some Fermi levels. That leaves out states whose carrier spreads into the host's bands. Such a search misses a lower form in about 4% of cases. r²SCAN relaxed that start, and moved the light atom (C#1) by ±0.02 Å along three axes. The other force constants began as the perfect supercell's in r²SCAN, with guessed springs for new bonds. Those that a local mode needs were then calculated, by further moves along it, until at least 95% of it lay along calculated moves. That analysis is by our own code. To compare methods, the screened hybrid HSE06 and the GGAs PBEsol and RPBE were each set to relax the defect in that cell, and to move it there along the highest of those modes, up to three (only the highest of a degenerate set), allowing for a small change in their shape. All keep that one lattice. Each method's own would change its values. There is no dispersion term, spin–orbit coupling, temperature or zero-point expansion of the lattice.", "lab_check": "For modes of heavier atoms, r²SCAN passed a check against 45 measured lines in semiconductors, with none in an oxide. It found no mode for one. Its harmonic values of the rest were 2.0% off on average and 9% at worst, and its changes between defects in one host were 8% off, with the right sign in 269 of the 270 that were over 3%. HSE06 was about 2% off, and PBEsol and RPBE 3 to 4% too low. Over both H and heavier atoms, 45 isotope shifts were 4.6% off. Most of the measured lines were read in abstracts, reviews and tables, and no mode in a gap of the host's bands was among them.", "known_error": "In 95 defects in oxides, nitrides and other crystals with wide gaps, a cell of about twice this size changed local modes by 0.5% on average and 2.6% at most, but for one that relaxed otherwise. A 2×2×2 k-mesh changed those of about 120 defects by 0.2% on average and 3% at most. Harder PAW files at 950 eV changed 115 defects' modes by 0.5% on average and 7% at most. Moving every atom changed three defects' by at most 0.2%. A mode near a band's edge can count as local in one cell and not in another, and one can be missed if it's weakly localised, above all in a gap, or if it lies mostly on a displaced neighbour. Under 1,000 cm⁻¹ HSE06's values, which come from its forces, are now and then rough. ", "definitions": "A local mode here lies outside the perfect crystal's phonon bands (over 1% above their top, or in a gap and 2.5% clear of them), and has at least 30% of its kinetic energy on the light atoms and their neighbours. The defect's other atoms may have modes of their own, which are given apart, and only where they were calculated and lie over 2% above the bands. The point group is that of the atoms within about 3 Å of the defect, to 0.05 Å. Modes that it makes degenerate are given as one, at their mean, since the cell's shape and its k-points can split them, and can lower the point group too. Wavenumbers are harmonic unless they're called anharmonic, and are for each element's commonest isotope. Whether a mode shows in infrared absorption or Raman scattering isn't calculated. A light atom's force constants and own wavenumbers are with every other atom held, along its three principal axes, and aren't lines of a spectrum. Its quartiles are those of the wavenumbers among which its kinetic energy along that axis is shared once all atoms move. Inside the host's bands these are rough, since they rest mostly on the perfect crystal's force constants, and are no sharp lines. A small v is a vacancy.", "structure_in_r²SCAN": {"shape": "One C lies between the sites, with 1 O at 1.33 Å, 3 Hf at 2.33 to 2.74 Å and 1 Mg at 2.36 Å. One Mg lies 0.30 Å from a 7-fold site of Hf, with 6 O at 1.99 to 2.28 Å and 1 C at 2.36 Å. A 3-fold site of O is empty, 1.09 Å from the C and 2.32 Å from the Mg. Those two atoms are 2.36 Å apart.", "point_group": "C1", "atoms_Å": {"C#1": "0.000 0.000 0.000", "O#2": "0.058 -0.101 -1.324", "Hf#3": "-1.607 -0.862 1.449", "Mg#4": "-1.234 1.611 -1.210", "Hf#5": "1.395 1.804 0.958", "Hf#6": "1.877 -1.286 -1.520"}, "largest_force_left_eV/Å": 0.008}, "electrons_in_r²SCAN": {"net_spin_μB": 2, "moments_in_the_atoms'_spheres_μB": {"C#1": 0.73, "O#2": 0.23, "Hf#3": 0.13, "Hf#5": 0.12, "Hf#6": 0.05}, "least_gap_within_one_spin_at_the_k_point_eV": 2.81, "energies_of_other_net_spins_above_it_unrelaxed_eV": {"0 μB, with every electron paired (opposed spins weren't tried, and may lie lower)": 0.61, "4 μB": 4.81}}, "top_of_the_host's_phonon_bands_in_r²SCAN": "820 cm⁻¹, from the force constants of a perfect cell of 144 sites. Those lack the long-range field of the longest longitudinal optical waves, which may lie higher, or in a gap. Without that field a gap among the optical bands can also close, and a mode in it then isn't listed.", "local_modes": [{"r²SCAN_wavenumber_cm⁻¹": 1227, "degeneracy": 1, "lies": "50% above the host's phonon bands", "motion": "It mainly stretches O#2–C#1.", "shares_of_its_kinetic_energy": {"C#1": 0.61, "O#2": 0.39}, "moves_for_a_longest_of_1": {"C#1": "-0.09 0.02 1.00", "O#2": "0.02 -0.04 -0.69"}, "changes_of_bonds_with_those_moves": {"C#1–O#2": 1.69, "C#1–Hf#3": -0.68, "C#1–Mg#4": 0.47, "C#1–Hf#5": -0.36, "C#1–Hf#6": 0.63}, "isotopes_in_r²SCAN": [{"change": "¹³C in place of ¹²C at C#1", "wavenumber_cm⁻¹": 1198, "shift_cm⁻¹": -29.1}, {"change": "¹⁸O in place of ¹⁶O at O#2", "wavenumber_cm⁻¹": 1201, "shift_cm⁻¹": -26.6}], "by_method_cm⁻¹": {"r²SCAN": 1227, "HSE06": 1302, "PBEsol": 1245, "RPBE": 1227}, "methods'_range_as_%_of_their_mean": 6.0}], "light_atoms_in_r²SCAN": [{"atom": "C#1", "neighbours_Å": {"O#2": 1.329, "Hf#3": 2.329, "Mg#4": 2.362, "Hf#5": 2.474, "Hf#6": 2.736}, "principal_axes": [{"axis": "-0.11 -0.01 0.99", "force_constant_eV/Å²": 41.9, "own_wavenumber_cm⁻¹": 974, "quartiles_cm⁻¹": [260, 1230, 1230]}, {"axis": "0.93 0.35 0.11", "force_constant_eV/Å²": 8.92, "own_wavenumber_cm⁻¹": 450, "quartiles_cm⁻¹": [350, 460, 510]}, {"axis": "-0.35 0.94 -0.03", "force_constant_eV/Å²": 5.24, "own_wavenumber_cm⁻¹": 345, "quartiles_cm⁻¹": [250, 320, 400]}]}], "bonds_by_method_Å": {"C#1–O#2": {"r²SCAN": 1.329, "HSE06": 1.315, "PBEsol": 1.321, "RPBE": 1.331}}, "host_crystal": {"primitive_cell_Å": ["5.1136 0.0000 -0.0068", "0.0000 5.1816 0.0000", "-0.8647 0.0000 5.2237"], "supercell_matrices": {"96 sites": [[0, 0, -2], [2, 0, 1], [-1, -2, 0]]}}, "run_times": ["r²SCAN relaxation, force constants and local modes, in VASP, in the small cell (96 atoms): 2,142 s on 32 vCPUs (AMD EPYC).", "HSE06 relaxation and displacements, in VASP, in the small cell (96 atoms): 7,240 s on 32 vCPUs (AMD EPYC).", "PBEsol relaxation and displacements, in VASP, in the small cell (96 atoms): 1,242 s on 32 vCPUs (AMD EPYC).", "RPBE relaxation and displacements, in VASP, in the small cell (96 atoms): 1,377 s on 32 vCPUs (AMD EPYC).", "r²SCAN single point at another spin, in VASP, in the small cell (96 atoms): 234 s on 16 vCPUs (AMD EPYC).", "r²SCAN single point at another spin, in VASP, in the small cell (96 atoms): 212 s on 32 vCPUs (AMD EPYC)."]}